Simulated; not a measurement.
{"formula": "TlYP2S6", "space_group": "P2_1", "property": "elastic stiffness", "method": {"name": "r²SCAN, from the stresses under strains of about 1% with the atoms relaxed, at 0 K", "program": "dft", "known_error": "In our tests of r²SCAN on semiconductors and insulators without moments, the bulk modulus was typically 6% from the measured one (167 crystals), and the shear modulus 4%, mostly too high (57)."}, "notes": ["The constants are the independent ones, in Voigt's notation, with x along a and y in the plane of a and b.", "The first three moduli are a polycrystal's, as Hill's means of Reuss's and Voigt's bounds, and they give the sound speeds and the Debye temperature. The hydrostatic bulk modulus is a single crystal's, in the limit of zero pressure. The minimum conductivity is Cahill's estimate of what vibrations alone would carry in the same solid fully disordered, at high temperature, and isn't the crystal's.", "An elastically stable crystal can still have unstable vibrations.", "The values leave out spin–orbit coupling.", "The remaining notes are on the crystal's structure and ground state.", "The gap in r²SCAN is typically 20 to 30% too narrow, by our tests."], "structure": {"cell": {"a": 6.5, "b": 7.318, "c": 10.138, "beta": 92.95}, "sites": [["Tl", "2a", 0.1872, 0, 0.4992], ["Y", "2a", 0.2851, 0.774, 0.9984], ["P", "2a", 0.1714, 0.2861, 0.8314], ["P", "2a", 0.3021, 0.5123, 0.7141], ["S", "2a", 0.099, 0.6989, 0.2485], ["S", "2a", 0.098, 0.7149, 0.7369], ["S", "2a", 0.1269, 0.4059, 0.011], ["S", "2a", 0.3374, 0.4261, 0.5319], ["S", "2a", 0.4008, 0.093, 0.8391], ["S", "2a", 0.4435, 0.0801, 0.1663]], "relaxed_in": "r²SCAN", "starting_structure": "a guess, made by putting other elements into another crystal's structure, and relaxing or resizing it with learned potentials"}, "values": {"bulk_modulus_GPa": 24.3, "shear_modulus_GPa": 12.8, "young_modulus_GPa": 32.7, "poisson_ratio": 0.28, "elastically_stable": true, "elastic_constants_GPa": {"C11": 56.7, "C12": 17.7, "C13": 15.1, "C22": 46.3, "C23": 17.0, "C33": 31.7, "C44": 16.6, "C55": 8.2, "C66": 18.3, "C15": -0.3, "C25": 1.3, "C35": 6.3, "C46": 1.0}, "density_g_per_cm3": 3.78, "hydrostatic_bulk_modulus_GPa": 22.7, "bulk_modulus_bounds_GPa": [22.7, 26.0], "shear_modulus_bounds_GPa": [11.4, 14.3], "universal_anisotropy_index": 1.4, "bulk_over_shear_modulus": 1.9, "young_moduli_along_x_y_z_GPa": [45.9, 35.0, 19.6], "linear_compressibilities_along_x_y_z_per_TPa": [7.27, 9.34, 27.5], "longitudinal_sound_speed_km_per_s": 3.31, "transverse_sound_speed_km_per_s": 1.84, "mean_sound_speed_km_per_s": 2.05, "debye_temperature_K": 212, "minimum_lattice_thermal_conductivity_W_per_m_K": 0.47}, "ground_state": {"method": "r²SCAN", "program": "dft", "energy_above_hull_meV_per_atom": 0, "magnetic_order": "none"}, "run_times": {"this_property": ["r²SCAN relaxation in a fixed cell for the elastic constants, 9 runs (20 atoms, 40 k-points): from 15 s (1 step) to 50 s (6 steps) on 16 vCPUs (Intel Xeon), summing to 4.9 min."]}}